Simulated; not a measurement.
{"film": "amorphous InGaZnO₄ of low density (5.24 g/cm³)", "defect": "one F in place of an O", "series": "F atoms in place of O in amorphous InGaZnO₄ of low density (5.24 g/cm³), from site to site", "method": "Plane-wave PAW DFT in our DFT code, at the one k-point (¼, ¼, ¼) and at the film's own fixed lattice. r²SCAN found the structures, with the middle of a smooth cutoff at 330 eV in the searches and then at 540 eV. HSE06, DD-PBE0 and HISS are single points at those structures, at 510 eV. DD-PBE0 has 1/ε∞ = 0.307 of exact exchange, by the film's calculated ε∞, and HISS is a double range-separated hybrid. An even number of electrons was relaxed without spin, and then tested for a lower magnetic state in r²SCAN, but not in the hybrids. \"HSE06, relaxed\" is no single point, but has each structure converged again in HSE06. At each charge DFT relaxed starting structures about the site. Where a first round of those gave a form of the wanted sort, with an even number of electrons, a learned potential proposed more. The lowest form of that sort was taken, which needn't be the lowest in the cell. Where hops were searched, it then settled, step by step, into any lower minimum that it reaches with its charge kept, either over less than 0.2 eV or, if that minimum is no hop away, by a way no higher than its lowest hop. The film wasn't annealed about it. At +1 it's the ion F⁻ at the chosen O's site, or within 2.5 Å of it. At −1, r²SCAN searched for a form that traps two further electrons on metals, of which one lies within 4.2 Å of that site or of the ion. Where there is none, or the level (+1/−1) lies over the conduction edge, it's a shallow donor as far as this search shows, and any such trap is at most metastable. Its starts had the ion at or beside its site, so that form and level are for an ion that has had no time to diffuse away. Parting into a neutral vacancy and a distant ion is often lower, and is estimated apart, where both were calculated. That adds the vacancy's formation energy to that of the added ion that is its cell's lowest in r²SCAN, with no interaction or barrier. Charge 0 wasn't searched, since all three traps of one electron that we tested gave it to the band in a larger cell. A hop moves the defect by over 1.5 Å, or changes which anions are bonded to each other. It keeps its charge all the way, and in r²SCAN has a barrier back of at least 0.15 eV. Ways on which the charge leaves for a band weren't aimed at, and don't count. A move of under 2.5 Å counts only if the ion both loses a metal and gains one. Changing places with an O was hardly searched. A hop may only cross the void that it's in, and leaving that can take several times as much, so the lowest doesn't show how mobile it is. Its hops were aimed at places between the film's atoms. Most leave its own site vacant, though an O may move in. Those by way of a second vacancy, which may be far lower, weren't searched. A hop's barrier is r²SCAN's highest saddle over the start, with no zero-point energy or correction for images. Where it has several, those within 0.1 eV of that one were tested too, and some lower ones, as where its prefactor is large. Its rate adds the waiting time over any of them that lengthens the wait by a quarter or more in some method. An untested one may still be the slowest. A rate is along that one way, and counts no time in any minimum but the start. A hop's end may fall further. A single hop may be undone, so these aren't the activation energies of diffusion. Climbing-image nudged elastic bands (NEBs) ran towards the likeliest neighbouring minima. A saddle was sought at each hump, and any that converged was relaxed down both sides, until saddles, or NEBs with no hump, joined the two ends, or a few rounds had run. The lowest hops found are given, with each sort of end in turn. Rates are from harmonic transition-state theory with quantum modes and no thermal expansion, times Skodje and Truhlar's tunnelling factor for a parabolic barrier. A prefactor is one saddle's rate divided by exp(−barrier/kT), so it includes the zero-point energy, which the barrier leaves out. Every method's rate has r²SCAN's prefactor, in which any other mode within 15 cm⁻¹ of zero counts as 15. The modes are the whole cell's, at the lower cutoff. Structures and charges are r²SCAN's. A way that was still unjoined after a few rounds of NEBs was dropped, unless those put it under every joined hop, in which case more were run. In, Ga and Zn count as bonded to O, F or N within 2.65, 2.35 and 2.5 Å, and to Cl within 0.35 more. Two anions are bonded within 2.1 Å, or 2.3 with Cl. A metal's count of O leaves out an added O₂. Its bond to O is broken or made if it passes that length by 0.15 Å on both sides.", "film's_making": "The film is modelled by 8 cubic, periodic and stoichiometric cells of 168 atoms, with no surface and no hydrogen of their own. A learned potential cooled each from a melt, at 10 K/ps from 1,900 to 700 K, in a swollen box that it then released, which left it less dense, with wider voids. r²SCAN relaxed the cells to zero pressure, though a cube keeps a shear stress of about 1 GPa, and aged them: it put a vacancy (neutral, and +2) or a proton at each O, or a hydride beside each metal atom, relaxed, undid that and relaxed again, and kept any form that was over 0.04 eV lower with no O–O or metal–metal bond. A wider search can still find lower ones. A sputtered or ALD film isn't made so, and its structure may differ.", "known_errors": "At 14 sites of seven such defects in two compositions, r²SCAN's search was repeated with about twice the starts and paths. Two, of F and Cl in an O's place, found lower starts and hadn't ended. Of the others' 14 lowest barriers, eight stayed within 0.05 eV, and six fell, by 3 to 23%, so a lower hop is often missed. Converged again in cells four times as large, in r²SCAN at the lower cutoff, 13 barriers moved by 0.06 eV (root mean square; 4% of their mean), and one of them by about 20%. Another, which moves 26 atoms, didn't converge there. At the same structures, 94 r²SCAN barriers, none of them O₂'s, differed in VASP by 0.05 eV (root mean square; 4% of their mean), and the oxide ion's by 9%. Against the RPA at the same structures, 131 barriers of F, Cl, N₂ and the oxide ion differed by 8% in r²SCAN, 4% in HSE06, 5% in DD-PBE0 and 14% in HISS (root mean squares, over their mean of 1.3 eV). These defects' prefactors weren't tested, and nor was the harmonic approximation.", "lab_check": "We know of no measured barrier or rate that is surely this defect's, so these values are unchecked.", "cell": {"atoms": "In24 Ga24 Zn24 O96", "side_Å": 13.19, "film's_density_g/cm³": 5.24}, "site": "cell 5, site 109 (Ga2Zn), an O that was chosen at random, apart from its cell's others", "charges": [{"charge": "+1", "start": {"it_is": "a fluoride ion", "its_anions": [{"atom": "F", "its_metals_(and_how_many_O_each_has)": "Ga at 1.88 Å (3 O), Ga at 1.98 Å (3 O), Zn at 2.49 Å (3 O)", "Bader_charge_e": -0.78}]}, "search": "18 relaxations at neighbouring places, 10 NEBs and 11 saddles, some of which may be the same", "hops": [{"hop": "F moves to another place", "its_move_Å": 2.74, "its_metals": {"kept": "Ga", "lost": "GaZn", "gained": "Ga"}, "from_its_site_at_the_start_and_the_end_Å": [0.1, 2.8], "an_O_ends_within_1_Å_of_where_it_was": true, "saddles_on_the_way": 1, "film's_change": {"furthest_move": "F by 2.74 Å", "move_over_0.5_Å": "1 F, 1 O, 1 Ga and 2 Zn", "bonds_broken": "1 Ga–O and 1 Zn–O", "bonds_made": "1 Ga–O and 2 Zn–O"}, "saddle": {"its_unstable_mode_moves_most": "O", "its_anions": [{"atom": "F", "its_metals_(and_how_many_O_each_has)": "Ga at 1.94 Å (3 O), Ga at 1.95 Å (4 O)", "Bader_charge_e": -0.78}], "moving_O's_metals": "Ga at 1.82 Å (3 O), Zn at 2.11 Å (4 O), Ga at 2.16 Å (4 O)", "atoms_within_3.5_Å_of_the_moving_O_xyz": "O 0.00 0.00 0.00; Ga -0.06 -0.61 1.72; Zn -1.09 0.44 -1.75; Ga -0.79 1.90 0.68; F -1.52 0.63 1.97; O -1.13 2.27 -1.08; Ga 0.94 -2.20 -1.38; O 0.77 2.69 1.20; O 0.26 0.08 -3.04; O 1.21 0.10 2.86; Zn 1.89 2.47 -0.23; O -1.95 -2.49 -0.34; Zn -3.03 -1.05 0.07; O -0.74 -2.13 2.38; O -2.90 -0.13 -1.75; O 0.85 -3.28 0.04", "imaginary_wavenumber_cm⁻¹": 116}, "end": {"it_is": "a fluoride ion", "its_anions": [{"atom": "F", "its_metals_(and_how_many_O_each_has)": "Ga at 1.83 Å (3 O), Ga at 2.30 Å (4 O)", "Bader_charge_e": -0.78}]}, "end_over_the_start_eV": {"r²SCAN": -0.25, "HSE06": -0.32, "DD-PBE0": -0.31, "HISS": -0.32, "HSE06, relaxed": -0.32}, "barrier_eV": {"r²SCAN": 0.86, "HSE06": 0.88, "DD-PBE0": 0.9, "HISS": 0.97, "HSE06, relaxed": 0.89}, "barrier's_range_across_methods": {"eV": 0.1, "percent_of_their_mean": 12}, "zero-point_change_eV": -0.02, "rates": {"100 °C": {"prefactor_THz": 50.0, "log10_of_the_rate_per_second": {"r²SCAN": 2.1, "HSE06": 1.8, "DD-PBE0": 1.5, "HISS": 0.7, "HSE06, relaxed": 1.7}, "range_in_decades": 1.4}, "250 °C": {"prefactor_THz": 49.0, "log10_of_the_rate_per_second": {"r²SCAN": 5.4, "HSE06": 5.2, "DD-PBE0": 5.0, "HISS": 4.4, "HSE06, relaxed": 5.1}, "range_in_decades": 1.0}, "400 °C": {"prefactor_THz": 48.0, "log10_of_the_rate_per_second": {"r²SCAN": 7.2, "HSE06": 7.1, "DD-PBE0": 6.9, "HISS": 6.5, "HSE06, relaxed": 7.0}, "range_in_decades": 0.8}}}], "barriers_of_the_other_hops_that_were_found,_in_r²SCAN_at_the_lower_cutoff_eV": [2.46, 2.92], "notes": ["r²SCAN's search also met a minimum 0.91 eV under the start, with the defect 4.5 Å away and 12 of the atoms moved by over 0.5 Å."]}], "note_on_the_runs": "A run of rough relaxations has up to four, with the time of all and the steps of the longest.", "run_times": ["rough r²SCAN relaxations of a search, in our DFT code, 5 runs (168 atoms): 759 to 2,344 s each on 4 vCPUs (AMD EPYC, Intel Xeon).", "rough r²SCAN bands, with their saddles and descents, in our DFT code, 10 runs (168 atoms): 677 to 10,759 s each on 4 vCPUs (AMD EPYC, Intel Xeon).", "r²SCAN saddle search and single point, in our DFT code (168 atoms): 345 s on 8 vCPUs (Intel Xeon).", "single points in HSE06, DD-PBE0, HISS, with the search for lower states, in our DFT code, 2 runs (168 atoms): 45 to 68 s each on one H100.", "HSE06 saddle search and single point, in our DFT code (168 atoms): 38 s on one H100.", "r²SCAN relaxation and single point, in our DFT code (168 atoms): 666 s on 8 vCPUs (Intel Xeon).", "HSE06 relaxation and single point, in our DFT code (168 atoms): 25 s on one H100.", "the whole cell's rough r²SCAN force constants, by finite differences, in our DFT code, 2 runs (168 atoms): 211 to 282 s each on one H100."]}